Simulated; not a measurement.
{"what": "the Ga 2p XPS line, atom by atom", "series": ["the Ga 2p line in this stack, by the atom's bonds and depth, with typical atoms of the commonest and the most unlike bondings", "the Ga 2p line of Ga in each bonding at an interface, from that of the GaN there, by the stack"], "stack": "Si₃N₄ on GaN(1-100)", "model": "The clean cell has 298 atoms and is 12.7 × 10.4 Å in the plane. It repeats 13 Å of GaN and 11 Å of amorphous Si₃N₄, with no vacuum. In the plane the GaN has r²SCAN's lattice constant (a = 3.184 Å). The film is one small, fully bonded network of about 2.8 g/cm³, which stands in for the glass. 10% of its atoms are H, which its band edges and permittivity leave out. Each face has seven Ga–N and seven N–Si bonds to the film. In r²SCAN the highest filled level, which lies mostly on N in the film, is 0.8 eV over the channel's valence edge. One H bridges Ga and Si. The cell is one of 48 networks that were annealed by switching bonds under a model of springs, with 18 H atoms on chosen sorts of site. The learned potential PET-MAD relaxed the lowest, and r²SCAN chose among eight for a low energy, a clean gap, a small field in the channel and a usual density. The cell was aged until 47 anneals and pushes with PET-MAD proposed nothing that r²SCAN put 0.01 eV lower. r²SCAN then relaxed its atoms and its period. A real interface has many local structures, and this is only one.", "method": "XPS binding energies by ΔSCF in VASP 6.6.1, with plane waves to 420 eV and PAW potentials, in the screened hybrid HSE06, the meta-GGA r²SCAN and the GGA PBEsol, each self-consistent. A binding energy is the total energy with one core electron taken from one atom, less the ground state's, with the atoms held. The valence electrons relax about the hole. The hole is spherical and has no spin, and the other core electrons are frozen, so there are no multiplets, spin–orbit splittings, satellites or widths. The structures were relaxed beforehand in our DFT code's HSE06. The runs have the one k-point (¼, ¼, ¼). The electron leaves the cell, and the hole's periodic images are removed by this study's own solution of Komsa and Pasquarello's model, with the layers' calculated optical permittivities. That leaves a lone hole at its nearest interface, with the thick layer on each side going on for ever, and with any layer of under 8.5 Å between them as it is. No layer has free carriers. The PAW files are Ga_d, H, N and Si_GW. VASP's warning from BRMIX comes once, as a charged cell's run starts from neutral atoms' densities, and is harmless there. Where mixing didn't settle, a run went on by direct minimisation, and any error from FEXCP is that first try's.", "known_errors": "Against measurements, this study's HSE06 values (r²SCAN's at metals) were off on average by 0.32 eV (28.4%) in 55 shifts of atoms at interfaces or defects (with the right sign in 50 of the 51 of 0.3 eV or more), 0.33 eV (12.1%) in 16 shifts between layers (with the right sign in 16 of the 16 of 0.3 eV or more) and 0.42 eV (42% of a typical shift of 1 eV) in 38 lines counted from another element's or from a metal's Fermi level. Our marks are 25% with nine right signs in ten for each of the first two groups, and 0.5 eV for the third. By those, the first misses. Without GeO₂'s values, whose miss led us to change Ge's PAW file, the first group was 0.29 eV (26.6%) off, and the first misses. 49 more measured values have no calculated one. A measured peak's assignment to a bonding is itself often inferred, and some were measured on another shell, as Ga's and Ge's 3d. Of the shifts in the first two groups, Ga's 6 were 0.39 eV (55%) off, too small. As a test of the frozen core, HSE06's shifts between gas molecules were set against all-electron ΔSCF in PySCF: Ga 2p was, on average over 2 shifts, 0.08 eV (5%) too large. In r²SCAN, a cell of twice the area moved six shifts in three clean stacks by up to 0.04 eV (4% of a shift of 1 eV), and a 4 × 4 mesh of k-points by up to 0.01. A shift between two layers includes this model's interface dipole. Its error can only be judged from the band offsets, which have the functional's own error too.", "conventions": "A shift is positive where the binding energy is higher, and counts from a layer's mean line in the clean stack: Ga 2p from that of the GaN. A mean line is that of the layer's regular inner atoms, with their mean initial state and the mean screening of up to three of them. A shift's initial-state part is that of the core's Kohn–Sham level in the ground state, and its final-state part is the rest, which comes from how the hole is screened. Each binding energy is calculated as a difference from the same line in a gas. A shift uses no measured value. The valence edge of GaN is its bulk's, at the layer's middle in the clean stack, in each functional's own bands, and a crystal's includes spin–orbit coupling. Its distance from this cell's last filled level is our DFT code's, with r²SCAN's for PBEsol. A measurement from the Fermi level is higher by that level's height over the edge. An IAO charge is an atom's charge in our DFT code's intrinsic atomic orbitals, in HSE06, without the hole. Atoms keep their numbers in the clean stack. A depth counts from the plane that divides two layers, which an interface's own atoms can lie on either side of. Both interfaces are GaN(1-100) under Si₃N₄.", "mean_lines": [{"line": "Ga 2p", "layer": "GaN", "inner_atoms": 48, "of_which_a_hole_counts_in_the_mean": 1, "shift_eV": "the zero", "Ga 2p binding energy from the valence edge of GaN, less that of gaseous GaCl₃ from the vacuum, eV": {"HSE06": -11.15, "r²SCAN": -10.57, "PBEsol": -10.27}, "standard_deviation_of_their_initial_state_shifts_in_PBEsol_eV": 0.07, "slope_of_the_layer's_initial_state_shifts_along_z_in_PBEsol_eV_per_nm": -0.09, "part of the line that is screening by the other layers, in the continuum model, eV": 0.02}], "atoms_with_a_hole": [{"atom": "Ga82", "place": "6.3 Å into the GaN from interface 1", "bonds_angstrom": {"N107": 1.94, "N72": 1.942, "N71": 1.949, "N84": 1.956}, "iao_charge": 0.85, "Ga 2p shift, eV": {"HSE06": -0.01, "r²SCAN": -0.01, "PBEsol": -0.01}, "parts_of_PBEsol's_shift_eV": {"initial_state": -0.01, "final_state": 0.0}}, {"atom": "Ga145", "place": "0.7 Å into the GaN from interface 1", "bonds_angstrom": {"H161": 1.537, "N132": 1.967, "N146": 1.979, "N144": 1.996}, "iao_charge": 0.65, "Ga 2p shift, eV": {"HSE06": -0.24, "r²SCAN": -0.21, "PBEsol": -0.23}, "parts_of_PBEsol's_shift_eV": {"initial_state": -0.18, "final_state": -0.05}}, {"atom": "Ga3", "place": "0.9 Å into the GaN from interface 2", "bonds_angstrom": {"H163": 1.589, "N27": 1.935, "N20": 1.942, "N4": 1.95}, "iao_charge": 0.76, "Ga 2p shift, eV": {"HSE06": 0.1, "r²SCAN": 0.1, "PBEsol": 0.07}, "parts_of_PBEsol's_shift_eV": {"initial_state": 0.23, "final_state": -0.16}}, {"atom": "Ga19", "place": "1.7 Å into the GaN from interface 2", "bonds_angstrom": {"N35": 1.933, "N2": 1.956, "N20": 1.965, "N14": 1.991}, "iao_charge": 0.85, "Ga 2p shift, eV": {"HSE06": 0.19, "r²SCAN": 0.19, "PBEsol": 0.18}, "parts_of_PBEsol's_shift_eV": {"initial_state": 0.17, "final_state": 0.01}}], "agreement_of_the_functionals_on_those_shifts": {"margin": 0.1, "all methods": {"on_each_atom's_sign": {"agree": 2, "disagree": 0, "too_close_to_tell": 2}, "on_each_pair's_order": {"agree": 4, "disagree": 0, "too_close_to_tell": 2}}, "r²SCAN against HSE06": {"on_each_atom's_sign": {"agree": 2, "disagree": 0, "too_close_to_tell": 2}, "on_each_pair's_order": {"agree": 5, "disagree": 0, "too_close_to_tell": 1}, "mean_difference": 0.0075, "mean_absolute_difference_as_percent_of_the_mean_size": 5.6, "mean_absolute_difference_in_changes_between_atoms_as_percent_of_their_mean_size": 6.4}, "PBEsol against HSE06": {"on_each_atom's_sign": {"agree": 2, "disagree": 0, "too_close_to_tell": 2}, "on_each_pair's_order": {"agree": 4, "disagree": 0, "too_close_to_tell": 2}, "mean_difference": -0.0075, "mean_absolute_difference_as_percent_of_the_mean_size": 9.3, "mean_absolute_difference_in_changes_between_atoms_as_percent_of_their_mean_size": 9.3}}, "PBEsol's initial-state shifts of all the Ga atoms, with no hole": [{"layer": "GaN", "bonded_to": "three N and one H", "atoms": 2, "mean_eV": 0.03, "range_eV": [-0.18, 0.23]}, {"layer": "GaN", "bonded_to": "four N", "atoms": 78, "mean_eV": 0.05, "range_eV": [-0.28, 0.47]}], "median minutes for one hole on 32 CPUs, with each functional starting from the last one's orbitals": {"PBEsol": 6.6, "r²SCAN": 7.1, "HSE06": 64.3}, "run_times": ["single points of the ground state in VASP, in PBEsol, then r²SCAN, then HSE06 (298 atoms): 6,899 s on 32 vCPUs (AMD EPYC).", "single points with a core hole in VASP, in PBEsol, then r²SCAN, then HSE06, 4 runs (298 atoms): 4,001 to 5,203 s each on 32 vCPUs (AMD EPYC)."]}